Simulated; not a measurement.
{"property": "segregation of a dopant, solute or vacancy to a planar fault", "host": "GaSb", "host_structure": "zinc-blende", "fault": "intrinsic stacking fault on (1 1 1)", "guest": "Zn on a site of Ga, at a charge of −1", "series": ["Guests on sites of Ga at the intrinsic stacking fault on (1 1 1) in zinc-blende GaSb"], "definition": "A segregation energy is that of the cell with the guest at a site, less that with it at the reference, 13.7 Å from the fault's middle. A negative one means that the fault binds the guest. The cell has a uniform background of opposite charge, and no free carriers. The record is for this charge alone, which needn't be the stable one. The fault is polar: in r²SCAN an electron's potential energy steps by −0.018 eV across it, as the height rises towards the cation face. So a negative guest lies 0.018 eV higher anywhere below the fault, until free carriers screen the step. Its energies are shifted to count from the crystal on the other side, with the repeated cell's own field taken out. Every method takes r²SCAN's step, so they agree more than they otherwise would.", "method": "r²SCAN, with plane waves and PAW, in a fixed periodic cell of 192 sites, in which the faults lie 28 Å apart and the guest 15.0 Å from its images. The learned potential PET-MAD, which knows no charge, relaxed 20 starts, with the guest or its neighbours pushed off each site. r²SCAN relaxed every atom, from each ideal site, shaken and without symmetry. The plane waves faded out smoothly about a cutoff of 360 eV, with Gaussian smearing of 0.01 eV, and energies are taken to zero width. The k-mesh was 2×2×1, shifted off Γ. The DFT code's search for lower electronic states ran on each final structure, and included magnetic ones. HSE06 and PBEsol repeated the main sites as single points on r²SCAN's structures, at 300 and 300 eV. The structures were scaled by 0.997 for PBEsol, which brings the pure host to that functional's own volume. There is no spin–orbit coupling, and no vibration or temperature. Neighbours are listed out to 3.24 Å, or to 1.22 times the nearest one's distance if that is more.", "known_errors": "No segregation energy has been checked against a measurement. Wider or longer cells moved ten guests' energies by 0.003 eV (3%) on average, and at most by 0.019. A search with about three times the starts, and harder shakes, changed one of 32 cases drawn at random by over 0.01 eV: an interstitial H, by 0.08. None of those guests had a lone pair.", "segregation_energy_on_the_site_nearest_the_fault's_middle_eV": {"r2SCAN": 0.028, "HSE06": 0.021, "PBEsol": 0.03}, "agreement": "The methods agree on the sign. They span 0.009, or 34% of their mean size.", "lowest_site_near_the_fault": {"height_ang": 4.0, "segregation_energy_eV": {"r2SCAN": 0.015, "HSE06": 0.012, "PBEsol": 0.015}}, "sites": [{"height_ang": 0.45, "segregation_energy_eV": {"r2SCAN": 0.028, "HSE06": 0.021, "PBEsol": 0.03}, "r2SCAN": {"without_the_guest": {"stacking": "hexagonal", "neighbours_ang": "3 Sb at 2.658, 1 Sb at 2.669", "bader_charge_e": 0.38}, "neighbours_ang": "3 Sb at 2.623, 1 Sb at 2.632", "move_off_the_site_ang": 0.0, "bader_charge_e": 0.34, "gap_on_a_mesh_that_misses_the_band_edges_eV": 0.96}}, {"height_ang": -3.12, "segregation_energy_eV": {"r2SCAN": 0.024, "HSE06": 0.018, "PBEsol": 0.027}, "r2SCAN": {"without_the_guest": {"stacking": "hexagonal", "neighbours_ang": "3 Sb at 2.656, 1 Sb at 2.670", "bader_charge_e": 0.38}, "neighbours_ang": "3 Sb at 2.619, 1 Sb at 2.634", "move_off_the_site_ang": 0.0, "bader_charge_e": 0.34, "gap_on_a_mesh_that_misses_the_band_edges_eV": 0.98}}, {"height_ang": 4.0, "segregation_energy_eV": {"r2SCAN": 0.015, "HSE06": 0.012, "PBEsol": 0.015}, "r2SCAN": {"without_the_guest": {"stacking": "cubic", "neighbours_ang": "4 Sb at 2.656", "bader_charge_e": 0.38}, "neighbours_ang": "4 Sb at 2.619", "move_off_the_site_ang": 0.0, "bader_charge_e": 0.33, "gap_on_a_mesh_that_misses_the_band_edges_eV": 0.99}}, {"height_ang": 11.08, "segregation_energy_eV": {"r2SCAN": 0.0}, "r2SCAN": {"without_the_guest": {"stacking": "cubic", "neighbours_ang": "4 Sb at 2.655", "bader_charge_e": 0.38}, "neighbours_ang": "4 Sb at 2.617", "move_off_the_site_ang": 0.0, "bader_charge_e": 0.33, "gap_on_a_mesh_that_misses_the_band_edges_eV": 1.05}}, {"height_ang": -13.74, "role": "the reference", "stands_at_eV": 0.018, "r2SCAN": {"without_the_guest": {"stacking": "cubic", "neighbours_ang": "4 Sb at 2.655", "bader_charge_e": 0.38}, "neighbours_ang": "4 Sb at 2.617", "move_off_the_site_ang": 0.0, "bader_charge_e": 0.33, "gap_on_a_mesh_that_misses_the_band_edges_eV": 1.06}}], "clean_fault_r2SCAN": {"energy_mJ_per_m2": 48.8, "expansion_along_the_normal_ang": 0.031, "volume_for_each_site_ang3": 28.86}, "perfect_crystal_r2SCAN": {"space_group": "F-43m (216)", "unstrained_cell_to_which_the_indices_refer": {"a_ang": 6.132, "b_ang": 6.132, "c_ang": 6.132, "alpha": 90.0, "beta": 90.0, "gamma": 90.0}, "bulk_modulus_at_fixed_shape_and_sites_GPa": 54, "unstrained_gap_eV": 0.42}, "structures_r2SCAN": {"about": "The atoms are those nearest the guest, in Å from it, with z along the fault's normal.", "cell_ang": [[13.009, -7.511, 0.0], [0.0, 15.021, 0.0], [0.0, 0.0, 28.356]], "at_a_height_of_0.45_ang": ["Zn 0.000 0.000 0.000", "Sb -2.138 -1.235 -0.884", "Sb 0.001 2.470 -0.884", "Sb 2.140 -1.234 -0.884", "Sb 0.003 0.001 2.632", "Ga 2.136 3.756 -0.025", "Ga 4.321 -0.028 -0.025", "Ga -2.185 -3.728 -0.025", "Ga 2.185 -3.728 -0.025", "Ga -4.321 -0.029 -0.026", "Ga -2.136 3.756 -0.025", "Ga -2.137 -1.233 3.555", "Ga 0.003 2.473 3.556", "Ga 2.143 -1.234 3.556", "Ga -2.175 -1.256 -3.533", "Ga 0.001 2.514 -3.533", "Ga 2.177 -1.255 -3.534", "Sb 0.000 0.001 -4.430"], "at_the_reference": ["Zn 0.000 0.000 0.000", "Sb 2.137 1.234 -0.868", "Sb -0.001 -2.468 -0.868", "Sb -2.138 1.233 -0.869", "Sb -0.001 0.000 2.618", "Ga 2.181 1.260 -3.503", "Ga -0.001 -2.519 -3.503", "Ga -2.139 -1.235 3.540", "Ga 0.000 2.471 3.540", "Ga -2.183 1.260 -3.504", "Ga 2.139 -1.235 3.540", "Ga 4.319 0.027 -0.018", "Ga 2.137 -3.754 -0.018", "Ga -2.183 3.728 -0.019", "Ga 2.182 3.729 -0.019", "Ga -2.138 -3.754 -0.019", "Ga -4.321 0.027 -0.019"]}, "run_times": ["r²SCAN relaxation of the perfect crystal, in the DFT code (2 atoms): 9 s on 8 vCPUs (AMD EPYC).", "r²SCAN relaxation of a fault, with single points of it and of the perfect crystal, in the DFT code, 2 runs (16 to 28 atoms): 70 to 165 s each on 16 vCPUs (AMD EPYC).", "a search of a guest's sites and forms on the learned potential PET-MAD (192 atoms): 130 s on 16 vCPUs (AMD EPYC).", "r²SCAN runs of the wide cell without a guest, in the DFT code, 2 runs (192 atoms): 98 to 234 s each on 16 vCPUs (AMD EPYC, AMD EPYC 9755).", "r²SCAN relaxation and single point of a guest at one site, in the DFT code, 5 runs (192 atoms): 879 to 1,484 s each on 16 vCPUs (Intel Xeon).", "HSE06 single points on r²SCAN's structures, in the DFT code (192 atoms): 97 s on one H100.", "PBEsol search for the perfect crystal's volume, in the DFT code (2 atoms): 5 s on 8 vCPUs (AMD EPYC).", "PBEsol single points on r²SCAN's structures, in the DFT code, 4 runs (192 atoms): 447 to 1,210 s each on 16 vCPUs (AMD EPYC 9755, Intel Xeon 6975P-C, Intel Xeon Platinum 8259CL)."]}